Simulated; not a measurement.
{"material": "R-3m PtTe(0001) on R-3c AlF₃(0001)", "family": "metals on semiconductors and insulators", "design": {"substrate": "AlF3", "film": "PtTe", "fit": 1}, "method": "One abrupt interface between two stoichiometric slabs in vacuum, at 0 K, with the film strained to the substrate. Indices are on the axes of each space group's standard setting. Each crystal was relaxed beforehand in r²SCAN+rVV10 in VASP. The learned potential PET-MAD ranked its faces and endings, and with D3 chose the arrangement, and but for magnetic metals and some other magnets set the film's thinning and inner displacements and each slab's far face, which DFT holds as they are. r²SCAN+rVV10 in our DFT code (PAW, 480 eV, dipole correction) relaxed up to 6 Å on each side of the interface, and the same atoms of each slab alone, for up to three pairs of endings. The values are those of the pair with the highest work of separation less the cost of its two cuts, which is the potential's less what the bare slabs gain in DFT. Band edges are those of the unstrained bulk crystals in HSE06, plus any spin–orbit shift from r²SCAN in VASP, lined up by the atoms' potentials in each slab's middle, and followed to the interface along any field there.", "check_against_measurements": {"summary": "The barriers were compared with published measurements on 249 pairs, whatever face was measured and with a pair's two barriers related by its measured gap, and were 0.45 eV off for electrons and 0.53 for holes (root mean square), with the largest misses on wide gaps. Their differences between two substrates under one metal beat predicting none, though for electrons only narrowly without the gaps of over 5 eV, but those between two metals on one substrate didn't: they were 0.44 eV off against 0.38, though 70% of those measured at 0.2 eV or more had the right sign. The works were compared with those of 62 pairs, mostly from liquid drops on ceramics or glass and then raised by 28% (the median by which the solid metals' calculated surface energies exceed their liquids' measured surface tensions), and were 0.76 J/m² too high on average, most of all on nitrides, SiC and diamond, and their differences were worse than predicting none (1.04 against 0.54 J/m²). The dipole is unchecked. Where two metals' barriers were calculated to differ by 0.65 eV or more, the measured difference was typically a third of that, so a ranking of metals is the calculation's, and may not hold in real contacts. The 25 electron barriers that were calculated at 0.6 eV or less, with 1.5 eV or more for holes, were 0.5 eV too low on average. About a fifth of the library was added after this comparison: most of its magnets, ordered alloys and semimetals, every crystal of over 24 atoms, and those with Pr, Nd or a noble gas. Eleven electron barriers with those metals, seven of them Cr's, were then 0.77 eV off, or 0.43 without Cr on BN, which was 2.2 eV too low. Three more were stopped unfinished.", "properties": {"electron barrier": {"bar": "missed, with an error in a change of substrate of 0.63 eV, against a bar of 0.40 and 1.31 for predicting no change", "least_change_taken_as_resolved": "0.65 eV"}, "hole barrier": {"bar": "missed, with an error in a change of substrate of 0.80 eV, against a bar of 0.40 and 1.71 for predicting no change", "least_change_taken_as_resolved": "0.8 eV"}}, "failed": {"a barrier's change between two metals on one substrate": "an error of 0.44 eV, against a bar of 0.40 and 0.38 for predicting no change", "work of separation": "an error in a change of 1.04 J/m², against a bar of 0.45 and 0.54 for predicting no change"}}, "known_limit": "Against measurements of liquid metals on crystals with a gap, this method's works of separation did worse than predicting no change. They are those of ideal, clean faces, and can be many times the measured ones, above all on diamond, SiC and nitrides. Our DFT code often warns that a k-mesh, which is shifted off Γ, lacks the crystal's symmetry. For 107 bulk crystals with that warning, the HSE06 gaps were within 0.1 eV of VASP's. Its effect on the slabs is untested.", "warnings": ["Nothing tests how far the two crystals would react in time, or whether this interface could be grown. Other faces, endings or oxygen contents can give very different values."], "caution": "Some of these results are doubtful; see the notes after them.", "substrate": {"formula": "AlF3", "space_group": "R-3c", "lattice_lengths_A": [4.795, 4.795, 12.48], "face": "(0001)", "cells_in_the_ending": 2, "outer_planes_before_relaxing": "F₃, Al₂ at 1.0 Å, F₆ at 2.1 Å", "on_the_relaxed_bare_face": "each element's outermost atom lies at a depth of 0.0 Å for F and 1.3 Å for Al", "hse06_gap_eV": 10.75, "r2scan_rvv10_gap_without_spin_orbit_coupling_eV": 9.22, "spin_orbit_coupling_included": false, "bare_ionisation_energy_eV": 14.48, "bare_electron_affinity_eV": 3.73}, "film": {"formula": "PtTe", "space_group": "R-3m", "lattice_lengths_A": [3.96, 3.96, 20.328], "face": "(0001)", "cells_in_the_ending": 1, "outer_planes_before_relaxing": "Te, Pt at 1.2 Å, Pt at 2.7 Å", "on_the_relaxed_bare_face": "each element's outermost atom lies at a depth of 0.0 Å for Te and 1.1 Å for Pt", "note": "The lattice lengths are the unstrained crystal's, and the bare levels the strained film's.", "bare_work_function_eV": 4.89}, "fit": "8 cells of PtTe(0001) on 6 of AlF₃(0001), with [1-210] along [1-100], in 119.5 Å² and 280 atoms; the film is strained by +4.9% and +4.9% in the plane and −5.6% along its normal", "values": {"electron_barrier_eV": 1.28, "hole_barrier_eV": 9.47, "work_of_separation_J_per_m2": 0.17, "shortest_distance_across_A": 3.11, "interface_dipole_eV": -0.13}, "standard_errors": {}, "definitions": {"electron_barrier_eV": "The substrate's conduction edge less the Fermi level.", "hole_barrier_eV": "The Fermi level less the substrate's valence edge.", "work_of_separation_J_per_m2": "The energy to part the interface into two relaxed slabs, with the film still strained.", "shortest_distance_across_A": "The shortest distance between an atom of the substrate and one of the film.", "interface_dipole_eV": "How far joining raises the film's levels against the substrate's, from where a common vacuum level puts them."}, "search": ["the learned potential PET-MAD, with D3's dispersion, relaxed 32 placings of 2 pairs of endings, and has a work of separation of 0.32 J/m² for this one", "AlF₃(0001) is made neutral by a partly filled outer plane, and ends, before relaxing and in 2 cells of its face, in F₃, Al₂ at 1.0 Å, F₆ at 2.1 Å", "PtTe ends, before relaxing and in one cell of its face, in Te, Pt at 1.2 Å, Pt at 2.7 Å"], "other_endings": ["in the same DFT with AlF₃ ending in F, Al at 1.0 Å, F₅ at 2.1 Å, which ranks 0.02 J/m² behind: electron barrier 2.09 eV, hole barrier 8.66 eV, dipole +0.06 eV and work of separation 0.10 J/m², with a bare ionisation energy of 13.49 eV for AlF₃ and Te–F nearest across (its joined cell's furthest atom, of F, moved 2.08 Å; less sure, for a rearranged joined cell and a rearranged bare slab)"], "bonding": "shortest distance across 3.11 Å (Te–F, the film's atom first); contacts within 1.17 times their covalent radii and 0.7 Å of both atoms' shortest: none", "structure": {"cell_A": [[-7.193, -4.153, 0.0], [7.193, -12.458, 0.0], [0.0, 0.0, 46.08]], "symbols": "F F F Al Al F F F F F F Al Al F F F F F F Al Al F F F F F F Al Al F F F F F F Al Al F F F F F F Al Al F F F F F F Al Al F F F F F F Al Al F F F F F F Al Al F F F F F F Al Al F F F F F F Al Al F F F F F F Al Al F F F F F F Al Al F F F F F F Al Al F F F F F F Al Al F F F F F F Al Al F F F F F F Al Al F F F F F F Al Al F F F F F F Al Al F F F F F F Al Al F F F F F F Al Al F F F F F F Al Al F F F F F F Al Al F F F F F F Al Al F F F F F F Al Al F F F F F F Al Al F F F F F F Al Al F F F Te Pt Pt Te Te Pt Pt Te Te Pt Pt Te Te Pt Pt Te Te Pt Pt Te Te Pt Pt Te Te Pt Pt Te Te Pt Pt Te Te Pt Pt Te Te Pt Pt Te Te Pt Pt Te Te Pt Pt Te Te Pt Pt Te Te Pt Pt Te Te Pt Pt Te Te Pt Pt Te", "substrate_atoms": 216, "positions_from_the_learned_potential_A": [[-2.36, -6.9, 7.0], [1.33, -8.23, 7.6], [2.72, -6.01, 7.21], [-2.38, -6.89, 8.61], [2.22, -7.05, 8.38], [0.88, -6.62, 9.5], [2.95, -8.28, 9.53], [0.94, -9.94, 9.56], [-1.5, -10.81, 9.41], [-1.94, -8.37, 9.4], [3.28, -5.86, 9.58], [0.04, -5.49, 10.56], [-2.48, -9.72, 10.54], [1.45, -8.56, 11.6], [-0.5, -6.91, 11.58], [1.46, -5.27, 11.62], [-3.34, -8.54, 11.58], [-2.88, -11.08, 11.62], [-0.98, -9.41, 11.55], [-0.01, -8.3, 12.63], [-4.79, -8.31, 12.65], [3.35, -8.03, 13.68], [2.88, -5.54, 13.68], [0.96, -7.19, 13.68], [-1.44, -8.03, 13.68], [0.48, -9.69, 13.68], [-1.44, -11.35, 13.68], [2.4, -6.92, 14.72], [-2.4, -6.92, 14.72], [1.44, -5.81, 15.76], [1.91, -8.31, 15.76], [3.84, -6.65, 15.76], [-0.96, -9.96, 15.76], [-2.88, -8.31, 15.76], [-0.96, -6.65, 15.76], [-0.0, -5.54, 16.8], [-2.4, -9.69, 16.8], [-3.84, -9.42, 17.84], [-1.91, -11.07, 17.84], [3.35, -8.58, 17.84], [0.96, -9.42, 17.84], [0.48, -6.92, 17.84], [-1.44, -8.58, 17.84], [2.4, -4.15, 18.88], [-0.0, -8.31, 18.88], [3.84, -7.19, 19.92], [1.91, -5.54, 19.92], [-3.35, -8.03, 19.92], [-0.96, -7.19, 19.92], [-0.48, -9.69, 19.92], [1.44, -8.03, 19.92], [2.4, -6.93, 20.95], [-2.4, -6.92, 20.92], [-1.46, -10.88, 22.02], [-1.88, -8.3, 21.97], [-3.82, -9.97, 22.06], [0.96, -6.66, 22.04], [2.86, -8.32, 22.08], [0.9, -9.95, 21.99], [-2.31, -9.66, 23.0], [-0.05, -5.58, 23.04], [-3.25, -8.51, 24.11], [-2.95, -10.98, 24.2], [-0.9, -9.44, 24.03], [1.48, -8.78, 24.21], [-0.54, -6.96, 24.1], [1.44, -5.29, 24.12], [4.75, -8.33, 24.85], [0.09, -8.23, 25.2], [-0.81, -8.93, 26.42], [4.8, -8.49, 26.46], [1.11, -7.19, 26.08], [-4.76, -2.75, 7.0], [-1.06, -4.08, 7.6], [0.32, -1.86, 7.21], [2.42, -15.2, 8.61], [-0.17, -2.9, 8.38], [-1.51, -2.47, 9.5], [0.56, -4.13, 9.53], [-1.46, -5.79, 9.56], [-3.9, -6.66, 9.41], [-4.33, -4.22, 9.4], [0.88, -1.7, 9.58], [4.84, -13.8, 10.56], [-4.87, -5.57, 10.54], [-0.95, -4.41, 11.6], [-2.9, -2.76, 11.58], [-0.93, -1.12, 11.62], [-5.74, -4.39, 11.58], [-5.27, -6.93, 11.62], [-3.38, -5.26, 11.55], [-2.41, -4.15, 12.63], [-7.18, -4.15, 12.65], [0.96, -3.88, 13.68], [0.48, -1.38, 13.68], [-1.44, -3.04, 13.68], [-3.84, -3.88, 13.68], [-1.91, -5.54, 13.68], [-3.84, -7.19, 13.68], [0.0, -2.77, 14.72], [-4.8, -2.77, 14.72], [-0.96, -1.66, 15.76], [-0.48, -4.15, 15.76], [1.44, -2.5, 15.76], [-3.35, -5.81, 15.76], [-5.28, -4.15, 15.76], [-3.35, -2.5, 15.76], [-2.4, -1.38, 16.8], [-4.8, -5.54, 16.8], [-6.24, -5.26, 17.84], [-4.31, -6.92, 17.84], [0.96, -4.43, 17.84], [-1.44, -5.26, 17.84], [-1.91, -2.77, 17.84], [-3.84, -4.43, 17.84], [0.0, -0.0, 18.88], [-2.4, -4.15, 18.88], [1.44, -3.04, 19.92], [-0.48, -1.38, 19.92], [-5.75, -3.88, 19.92], [-3.35, -3.04, 19.92], [-2.88, -5.54, 19.92], [-0.96, -3.88, 19.92], [0.01, -2.77, 20.94], [2.4, -15.22, 20.92], [-3.84, -6.7, 22.02], [-4.27, -4.12, 21.97], [-6.22, -5.79, 22.05], [-1.45, -2.51, 22.0], [0.48, -4.14, 22.07], [-1.47, -5.81, 22.0], [-4.71, -5.48, 23.0], [4.76, -13.85, 23.0], [-5.66, -4.34, 24.14], [-5.32, -6.8, 24.15], [-3.3, -5.22, 24.03], [-0.93, -4.51, 24.17], [-2.97, -2.75, 24.04], [-0.92, -1.17, 24.05], [-4.77, -8.26, 24.86], [-2.33, -3.98, 25.17], [-3.06, -4.79, 26.43], [-4.69, -8.14, 26.48], [-1.33, -2.89, 26.01], [0.03, -11.06, 7.0], [3.73, -12.38, 7.6], [5.12, -10.16, 7.21], [0.02, -11.04, 8.61], [4.62, -11.2, 8.38], [3.28, -10.77, 9.5], [5.35, -12.43, 9.53], [3.34, -14.09, 9.56], [0.89, -14.96, 9.41], [0.46, -12.52, 9.4], [5.68, -10.01, 9.58], [2.44, -9.65, 10.56], [-0.08, -13.87, 10.54], [3.85, -12.71, 11.6], [1.9, -11.06, 11.58], [3.86, -9.42, 11.62], [-0.94, -12.69, 11.58], [-0.48, -15.23, 11.62], [1.42, -13.57, 11.55], [2.39, -12.45, 12.63], [-2.39, -12.46, 12.65], [5.75, -12.19, 13.68], [5.28, -9.69, 13.68], [3.35, -11.35, 13.68], [0.96, -12.19, 13.68], [2.88, -13.84, 13.68], [0.96, -15.5, 13.68], [4.8, -11.07, 14.72], [-0.0, -11.07, 14.72], [3.84, -9.96, 15.76], [4.31, -12.46, 15.76], [6.24, -10.8, 15.76], [1.44, -14.11, 15.76], [-0.48, -12.46, 15.76], [1.44, -10.8, 15.76], [2.4, -9.69, 16.8], [-0.0, -13.84, 16.8], [-1.44, -13.57, 17.84], [0.48, -15.23, 17.84], [5.75, -12.73, 17.84], [3.35, -13.57, 17.84], [2.88, -11.07, 17.84], [0.96, -12.73, 17.84], [4.8, -8.31, 18.88], [2.4, -12.46, 18.88], [6.24, -11.35, 19.92], [4.31, -9.69, 19.92], [-0.96, -12.19, 19.92], [1.44, -11.35, 19.92], [1.91, -13.84, 19.92], [3.84, -12.19, 19.92], [4.8, -11.08, 20.92], [-0.01, -11.08, 20.91], [0.94, -15.0, 22.03], [0.51, -12.46, 21.97], [5.73, -9.93, 22.03], [3.35, -10.83, 21.97], [5.31, -12.45, 22.02], [3.3, -14.06, 22.0], [0.02, -13.82, 22.98], [2.34, -9.81, 23.02], [-0.91, -12.67, 24.1], [-0.58, -15.15, 24.13], [1.36, -13.6, 24.12], [3.98, -12.67, 24.14], [1.91, -11.25, 23.97], [3.83, -9.56, 24.09], [7.19, -12.45, 24.86], [2.5, -12.61, 25.15], [2.79, -14.01, 26.05], [7.12, -12.35, 26.48], [2.45, -11.45, 26.36], [0.51, -15.41, 39.08], [1.71, -13.33, 37.98], [-0.69, -13.33, 36.57], [0.51, -11.26, 35.43], [1.7, -13.33, 32.74], [-0.7, -13.34, 31.61], [0.51, -15.41, 30.19], [1.71, -13.34, 29.09], [-3.09, -5.03, 39.08], [-1.89, -2.95, 37.98], [-4.29, -2.95, 36.57], [4.11, -13.34, 35.43], [-1.89, -2.95, 32.74], [-4.29, -2.95, 31.61], [-3.1, -5.05, 30.21], [-1.91, -2.98, 29.11], [4.11, -13.33, 39.08], [5.31, -11.26, 37.98], [2.91, -11.26, 36.57], [4.11, -9.18, 35.43], [5.3, -11.26, 32.75], [2.91, -11.26, 31.61], [4.11, -13.33, 30.19], [5.3, -11.24, 29.1], [0.51, -2.95, 39.08], [-5.48, -5.03, 37.98], [-0.69, -0.88, 36.57], [0.51, -15.41, 35.43], [-5.5, -5.02, 32.76], [-0.7, -0.88, 31.61], [0.48, -2.97, 30.21], [-5.49, -5.05, 29.11], [-3.09, -9.18, 39.08], [-1.89, -7.1, 37.98], [-4.29, -7.11, 36.57], [-3.09, -5.03, 35.43], [-1.91, -7.12, 32.76], [-4.32, -7.11, 31.63], [-3.12, -9.18, 30.22], [-1.92, -7.13, 29.1], [0.51, -11.26, 39.08], [1.71, -9.18, 37.98], [-0.69, -9.18, 36.57], [0.51, -7.11, 35.43], [1.68, -9.2, 32.75], [-0.73, -9.22, 31.63], [0.52, -11.26, 30.2], [1.7, -9.19, 29.08], [0.51, -7.1, 39.08], [1.71, -5.03, 37.98], [-0.69, -5.03, 36.57], [0.51, -2.96, 35.43], [1.69, -5.04, 32.77], [-0.7, -5.05, 31.62], [0.47, -7.16, 30.22], [1.66, -5.08, 29.17], [4.11, -9.18, 39.08], [-1.89, -11.26, 37.98], [2.91, -7.11, 36.57], [-3.09, -9.18, 35.43], [-1.92, -11.29, 32.77], [2.87, -7.12, 31.63], [4.09, -9.17, 30.2], [-1.89, -11.24, 29.15]], "relaxed_positions_A": [[-2.36, -6.9, 7.0], [1.33, -8.23, 7.6], [2.72, -6.01, 7.21], [-2.38, -6.89, 8.61], [2.22, -7.05, 8.38], [0.88, -6.62, 9.5], [2.95, -8.28, 9.53], [0.94, -9.94, 9.56], [-1.5, -10.81, 9.41], [-1.94, -8.37, 9.4], [3.28, -5.86, 9.58], [0.04, -5.49, 10.56], [-2.48, -9.72, 10.54], [1.45, -8.56, 11.6], [-0.5, -6.91, 11.58], [1.46, -5.27, 11.62], [-3.34, -8.54, 11.58], [-2.88, -11.08, 11.62], [-0.98, -9.41, 11.55], [-0.01, -8.3, 12.63], [-4.79, -8.31, 12.65], [3.35, -8.03, 13.68], [2.88, -5.54, 13.68], [0.96, -7.19, 13.68], [-1.44, -8.03, 13.68], [0.48, -9.69, 13.68], [-1.44, -11.35, 13.68], [2.4, -6.92, 14.72], [-2.4, -6.92, 14.72], [1.44, -5.81, 15.76], [1.91, -8.31, 15.76], [3.84, -6.65, 15.76], [-0.96, -9.96, 15.76], [-2.88, -8.31, 15.76], [-0.96, -6.65, 15.76], [0.0, -5.54, 16.8], [-2.4, -9.69, 16.8], [-3.84, -9.42, 17.84], [-1.91, -11.07, 17.84], [3.35, -8.58, 17.84], [0.96, -9.42, 17.84], [0.48, -6.92, 17.84], [-1.44, -8.58, 17.84], [2.4, -4.15, 18.88], [0.0, -8.31, 18.88], [3.84, -7.19, 19.92], [1.91, -5.54, 19.92], [-3.35, -8.03, 19.92], [-0.96, -7.19, 19.92], [-0.48, -9.69, 19.92], [1.44, -8.03, 19.92], [2.4, -6.94, 20.99], [-2.4, -6.92, 20.96], [-1.46, -10.87, 22.01], [-1.91, -8.32, 21.98], [-3.8, -9.99, 22.05], [0.97, -6.64, 22.04], [2.85, -8.34, 22.05], [0.92, -9.96, 21.98], [-2.3, -9.68, 23.06], [-0.04, -5.57, 23.07], [-3.28, -8.56, 24.12], [-2.9, -11.02, 24.22], [-0.88, -9.43, 24.01], [1.48, -8.77, 24.2], [-0.53, -6.97, 24.08], [1.45, -5.25, 24.12], [4.76, -8.37, 24.94], [0.15, -8.18, 25.24], [-0.79, -8.89, 26.39], [4.83, -8.66, 26.52], [1.18, -7.1, 26.0], [-4.76, -2.75, 7.0], [-1.06, -4.08, 7.6], [0.32, -1.86, 7.21], [2.42, -15.2, 8.61], [-0.17, -2.9, 8.38], [-1.51, -2.47, 9.5], [0.56, -4.13, 9.53], [-1.46, -5.79, 9.56], [-3.9, -6.66, 9.41], [-4.33, -4.22, 9.4], [0.88, -1.7, 9.58], [4.84, -13.8, 10.56], [-4.87, -5.57, 10.54], [-0.95, -4.41, 11.6], [-2.9, -2.76, 11.58], [-0.93, -1.12, 11.62], [-5.74, -4.39, 11.58], [-5.27, -6.93, 11.62], [-3.38, -5.26, 11.55], [-2.41, -4.15, 12.63], [-7.18, -4.15, 12.65], [0.96, -3.88, 13.68], [0.48, -1.38, 13.68], [-1.44, -3.04, 13.68], [-3.84, -3.88, 13.68], [-1.91, -5.54, 13.68], [-3.84, -7.19, 13.68], [0.0, -2.77, 14.72], [-4.8, -2.77, 14.72], [-0.96, -1.66, 15.76], [-0.48, -4.15, 15.76], [1.44, -2.5, 15.76], [-3.35, -5.81, 15.76], [-5.28, -4.15, 15.76], [-3.35, -2.5, 15.76], [-2.4, -1.38, 16.8], [-4.8, -5.54, 16.8], [-6.24, -5.26, 17.84], [-4.31, -6.92, 17.84], [0.96, -4.43, 17.84], [-1.44, -5.26, 17.84], [-1.91, -2.77, 17.84], [-3.84, -4.43, 17.84], [0.0, 0.0, 18.88], [-2.4, -4.15, 18.88], [1.44, -3.04, 19.92], [-0.48, -1.38, 19.92], [-5.75, -3.88, 19.92], [-3.35, -3.04, 19.92], [-2.88, -5.54, 19.92], [-0.96, -3.88, 19.92], [0.01, -2.77, 20.98], [2.4, -15.22, 20.95], [-3.84, -6.68, 22.01], [-4.3, -4.13, 21.98], [-6.21, -5.81, 22.05], [-1.46, -2.5, 21.97], [0.48, -4.15, 22.05], [-1.44, -5.81, 21.99], [-4.7, -5.49, 23.06], [4.78, -13.84, 22.99], [-5.68, -4.38, 24.16], [-5.29, -6.84, 24.14], [-3.29, -5.22, 24.02], [-0.94, -4.51, 24.15], [-2.92, -2.76, 23.99], [-0.9, -1.13, 23.98], [-4.76, -8.27, 24.95], [-2.25, -3.87, 25.22], [-3.03, -4.69, 26.41], [-4.58, -8.07, 26.54], [-1.15, -2.79, 25.89], [0.03, -11.06, 7.0], [3.73, -12.38, 7.6], [5.12, -10.16, 7.21], [0.02, -11.04, 8.61], [4.62, -11.2, 8.38], [3.28, -10.77, 9.5], [5.35, -12.43, 9.53], [3.34, -14.09, 9.56], [0.89, -14.96, 9.41], [0.46, -12.52, 9.4], [5.68, -10.01, 9.58], [2.44, -9.65, 10.56], [-0.08, -13.87, 10.54], [3.85, -12.71, 11.6], [1.9, -11.06, 11.58], [3.86, -9.42, 11.62], [-0.94, -12.69, 11.58], [-0.48, -15.23, 11.62], [1.42, -13.57, 11.55], [2.39, -12.45, 12.63], [-2.39, -12.46, 12.65], [5.75, -12.19, 13.68], [5.28, -9.69, 13.68], [3.35, -11.35, 13.68], [0.96, -12.19, 13.68], [2.88, -13.84, 13.68], [0.96, -15.5, 13.68], [4.8, -11.07, 14.72], [0.0, -11.07, 14.72], [3.84, -9.96, 15.76], [4.31, -12.46, 15.76], [6.24, -10.8, 15.76], [1.44, -14.11, 15.76], [-0.48, -12.46, 15.76], [1.44, -10.8, 15.76], [2.4, -9.69, 16.8], [0.0, -13.84, 16.8], [-1.44, -13.57, 17.84], [0.48, -15.23, 17.84], [5.75, -12.73, 17.84], [3.35, -13.57, 17.84], [2.88, -11.07, 17.84], [0.96, -12.73, 17.84], [4.8, -8.31, 18.88], [2.4, -12.46, 18.88], [6.24, -11.35, 19.92], [4.31, -9.69, 19.92], [-0.96, -12.19, 19.92], [1.44, -11.35, 19.92], [1.91, -13.84, 19.92], [3.84, -12.19, 19.92], [4.8, -11.07, 20.95], [-0.01, -11.08, 20.95], [0.95, -14.98, 22.04], [0.49, -12.48, 21.98], [5.76, -9.96, 22.03], [3.35, -10.82, 21.96], [5.32, -12.46, 21.96], [3.32, -14.05, 21.97], [0.03, -13.82, 23.04], [2.34, -9.82, 23.06], [-0.93, -12.7, 24.11], [-0.54, -15.17, 24.14], [1.38, -13.58, 24.15], [3.98, -12.65, 24.06], [1.9, -11.26, 23.96], [3.85, -9.53, 24.07], [7.18, -12.48, 24.93], [2.57, -12.62, 25.18], [2.96, -14.04, 25.98], [7.05, -12.38, 26.54], [2.63, -11.4, 26.3], [0.31, -15.22, 39.23], [1.51, -13.14, 38.13], [-0.89, -13.14, 36.71], [0.31, -11.07, 35.57], [1.57, -13.28, 32.83], [-0.83, -13.29, 31.68], [0.37, -15.37, 30.29], [1.55, -13.3, 29.16], [-3.28, -4.84, 39.23], [-2.08, -2.76, 38.13], [-4.48, -2.76, 36.71], [3.91, -13.15, 35.57], [-2.03, -2.91, 32.85], [-4.43, -2.9, 31.69], [-3.23, -4.99, 30.32], [-2.04, -2.91, 29.21], [3.91, -13.14, 39.23], [5.11, -11.07, 38.13], [2.71, -11.07, 36.71], [3.91, -8.99, 35.57], [5.17, -11.21, 32.83], [2.77, -11.2, 31.68], [3.95, -13.29, 30.29], [5.15, -11.21, 29.17], [0.31, -2.76, 39.23], [-5.68, -4.84, 38.13], [-0.89, -0.69, 36.71], [0.31, -15.22, 35.57], [-5.64, -4.97, 32.84], [-0.85, -0.83, 31.69], [0.36, -2.91, 30.32], [-5.61, -5.01, 29.19], [-3.28, -8.99, 39.23], [-2.08, -6.91, 38.13], [-4.48, -6.92, 36.71], [-3.28, -4.84, 35.57], [-2.03, -7.07, 32.84], [-4.44, -7.05, 31.71], [-3.24, -9.12, 30.32], [-2.04, -7.06, 29.17], [0.31, -11.07, 39.23], [1.51, -8.99, 38.13], [-0.89, -8.99, 36.71], [0.31, -6.92, 35.57], [1.56, -9.14, 32.83], [-0.85, -9.16, 31.71], [0.38, -11.21, 30.3], [1.58, -9.14, 29.16], [0.31, -6.91, 39.23], [1.51, -4.84, 38.13], [-0.89, -4.84, 36.71], [0.31, -2.77, 35.57], [1.57, -4.98, 32.87], [-0.83, -4.99, 31.71], [0.35, -7.1, 30.32], [1.53, -5.02, 29.23], [3.91, -8.99, 39.23], [-2.08, -11.07, 38.13], [2.71, -6.92, 36.71], [-3.28, -8.99, 35.57], [-2.04, -11.24, 32.85], [2.75, -7.06, 31.7], [3.96, -9.12, 30.3], [-2.03, -11.18, 29.21]], "largest_force_eV_per_A": 0.113}, "notes_on_the_results": {"warnings": ["AlF₃'s bare levels, and so the dipole, are those of its partly filled plane, and may be far from a real surface's. So may the line-up, where the crystals hardly bond.", "The joined cell has rearranged, moving an atom of F in AlF₃ by 1.7 Å, and another search could end elsewhere.", "Alone, the slab of AlF₃ has rearranged, moving an atom of F by 1.7 Å, much as in the joined cell. Its bare levels are that slab's, and the work is measured against it."]}, "run_times": ["structure search with the learned potential PET-MAD and D3 (280 atoms): 1,802 s on 16 vCPUs (AMD EPYC).", "r²SCAN+rVV10 potentials and edges of a bulk crystal in our DFT code (8 atoms): 9 s on 16 vCPUs (AMD EPYC).", "HSE06 band edges of a bulk crystal in our DFT code (8 atoms): 10 s on 16 vCPUs (Intel Xeon).", "r²SCAN+rVV10 relaxation of a slab in our DFT code, 5 runs (64 to 280 atoms): 100 to 2,271 s each on 16 vCPUs (Intel Xeon).", "r²SCAN+rVV10 single point of a slab in our DFT code, 5 runs (64 to 280 atoms): 65 to 761 s each on 16 vCPUs (Intel Xeon)."]}